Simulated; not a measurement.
{"property": "segregation of a dopant, solute or vacancy to a planar fault", "host": "GaAs", "host_structure": "zinc-blende", "fault": "antiphase boundary on (1 1 0)", "guest": "Si on a site of Ga, at a charge of +1", "series": ["Guests on sites of Ga at the antiphase boundary on (1 1 0) in zinc-blende GaAs"], "definition": "A segregation energy is that of the cell with the guest at a site, less that with it at the reference, 9.1 Å from the fault's middle. A negative one means that the fault binds the guest. The two elements change places across the boundary, so that as built like atoms bond, as many of each. As the clean fault relaxed, its two sides moved 0.3 Å sideways from the ideal structure's. The cell has a uniform background of opposite charge, and no free carriers. The record is for this charge alone, which needn't be the stable one.", "method": "r²SCAN in VASP 6.6.1, with plane waves and PAW, in a fixed periodic cell of 216 sites, in which the faults lie 18 Å apart and the guest 11.3 Å from its images. The learned potential PET-MAD, which knows no charge, relaxed 20 starts, with the guest or its neighbours pushed off each site. r²SCAN relaxed every atom, from each ideal site, shaken and without symmetry. It took the PAW files As, Ga and Si, and our own optimiser moved the atoms. Any Bader charges are critic2's, on VASP's grid, and any moments are within the PAW spheres. The plane waves had a cutoff of 350 eV, with Gaussian smearing of 0.01 eV, and energies are taken to zero width. The k-mesh was 2×2×1, shifted off Γ. Each final structure was run with and without spin, unless it had closed shells and a gap of over 0.4 eV, and the lower state kept. HSE06 and PBEsol repeated the main sites as single points on r²SCAN's structures, at 350 and 350 eV. The structures were scaled by 1.002 for PBEsol, which brings the pure host to that functional's own volume. HSE06 began from r²SCAN's spin, at the one k-point (¼, ¼, ¼) and with a coarser grid for the orbitals, and its energies add r²SCAN's change from those to its own mesh and grid. There is no spin–orbit coupling, and no vibration or temperature. Neighbours are listed out to 3.00 Å, or to 1.22 times the nearest one's distance if that is more. The clean fault's and the perfect crystal's values are from smaller cells, with their own meshes and cutoffs. VASP's warning BRMIX is harmless where it comes from starting a charged cell with neutral atoms' densities.", "known_errors": "No segregation energy has been checked against a measurement. Wider or longer cells moved ten guests' energies by 0.003 eV (3%) on average, and at most by 0.019. A search with about three times the starts, and harder shakes, changed one of 32 cases drawn at random by over 0.01 eV: an interstitial H, by 0.08. None of those guests had a lone pair. Any checks and tests that are quoted were made in another program, our DFT code, on like cells. On 33 cases in semiconductors, the two programs' segregation energies differed on average by 0.005 eV (2%) in r²SCAN and 0.004 (2%) in HSE06, and at most by 0.04 of 1.5 eV.", "doubts": ["Some of these results are doubtful; see the notes after them."], "segregation_energy_on_the_site_nearest_the_fault's_middle_eV": {"r2SCAN": -0.206, "HSE06": -0.215, "PBEsol": -0.16}, "agreement": "The methods agree on the sign. They span 0.055, or 28% of their mean size.", "sites": [{"height_ang": -0.95, "segregation_energy_eV": {"r2SCAN": -0.206, "HSE06": -0.215, "PBEsol": -0.16}, "r2SCAN": {"without_the_guest": {"neighbours_ang": "1 Ga at 2.415, 1 As at 2.460, 2 As at 2.480"}, "neighbours_ang": "1 As at 2.391, 2 As at 2.421, 1 Ga at 2.453", "move_off_the_site_ang": 0.05, "bader_charge_e": 0.8, "gap_on_a_mesh_that_misses_the_band_edges_eV": 1.1}}, {"height_ang": -3.02, "segregation_energy_eV": {"r2SCAN": 0.069, "HSE06": 0.074, "PBEsol": 0.07}, "r2SCAN": {"without_the_guest": {"neighbours_ang": "2 As at 2.452, 1 As at 2.465, 1 As at 2.487"}, "neighbours_ang": "2 As at 2.394, 1 As at 2.400, 1 As at 2.430", "move_off_the_site_ang": 0.01, "bader_charge_e": 1.1, "gap_on_a_mesh_that_misses_the_band_edges_eV": 1.09}}, {"height_ang": -5.05, "segregation_energy_eV": {"r2SCAN": -0.022}, "r2SCAN": {"without_the_guest": {"neighbours_ang": "1 As at 2.446, 1 As at 2.451, 2 As at 2.456"}, "neighbours_ang": "1 As at 2.383, 1 As at 2.390, 2 As at 2.399", "move_off_the_site_ang": 0.0, "bader_charge_e": 1.1, "gap_on_a_mesh_that_misses_the_band_edges_eV": 1.19}}, {"height_ang": -7.03, "segregation_energy_eV": {"r2SCAN": 0.033}, "r2SCAN": {"without_the_guest": {"neighbours_ang": "2 As at 2.455, 2 As at 2.462"}, "neighbours_ang": "4 As at 2.398", "move_off_the_site_ang": 0.01, "bader_charge_e": 1.1, "gap_on_a_mesh_that_misses_the_band_edges_eV": 1.21}}, {"height_ang": 9.05, "role": "the reference", "stands_at_eV": 0.0, "r2SCAN": {"without_the_guest": {"neighbours_ang": "4 As at 2.454"}, "neighbours_ang": "2 As at 2.389, 2 As at 2.400", "move_off_the_site_ang": 0.01, "bader_charge_e": 1.1, "gap_on_a_mesh_that_misses_the_band_edges_eV": 1.28}}], "clean_fault_r2SCAN": {"energy_mJ_per_m2": 497, "expansion_along_the_normal_ang": 0.044, "volume_for_each_site_ang3": 22.86}, "perfect_crystal_r2SCAN": {"space_group": "F-43m (216)", "unstrained_cell_to_which_the_indices_refer": {"a_ang": 5.672, "b_ang": 5.672, "c_ang": 5.672, "alpha": 90.0, "beta": 90.0, "gamma": 90.0}, "bulk_modulus_at_fixed_shape_and_sites_GPa": 74, "unstrained_gap_on_its_own_denser_mesh_eV": 0.98}, "structures_r2SCAN": {"about": "The atoms are those nearest the guest, in Å from it, with z along the fault's normal.", "cell_ang": [[0.0, 11.344, 0.0], [-12.032, 0.0, 0.0], [0.0, 0.0, 36.183]], "at_a_height_of_-0.95_ang": ["Si 0.000 0.000 0.000", "As 0.000 -1.284 -2.017", "As 1.977 1.396 -0.074", "As -1.978 1.395 -0.075", "Ga -0.002 -1.517 1.928", "As 1.987 2.667 2.036", "As -1.989 2.667 2.036", "Ga 2.031 -2.727 -2.018", "Ga -2.031 -2.728 -2.018", "As -0.002 -0.234 4.013", "Ga 4.030 -0.072 0.037", "Ga -4.031 -0.072 0.037", "Ga 0.001 0.119 -4.071", "Ga 1.985 2.943 -2.071", "As 2.002 -2.971 2.016", "Ga -1.985 2.944 -2.072", "As -2.005 -2.971 2.016"], "at_the_reference": ["Si 0.000 0.000 0.000", "As 0.000 1.376 1.953", "As 0.000 1.375 -1.954", "As 1.961 -1.385 -0.001", "As -1.960 -1.385 -0.001", "Ga 0.000 -0.035 4.005", "Ga 0.000 -0.037 -4.006", "Ga 2.026 2.830 -1.992", "Ga -2.025 2.830 -1.992", "Ga 2.026 2.830 1.992", "Ga -2.026 2.831 1.992", "Ga -1.983 -2.833 2.037", "Ga 1.984 -2.833 2.037", "Ga -1.983 -2.834 -2.038", "Ga 1.984 -2.834 -2.038", "Ga 4.022 0.033 0.000", "Ga -4.021 0.034 0.000"]}, "notes_on_the_results": {"doubts": ["The two farthest sites differ by 0.033 eV, or 16% of the largest energy near the fault, so the reference is that uncertain."]}, "run_times": ["r²SCAN relaxation of the perfect crystal, in VASP (2 atoms): 119 s on 16 vCPUs (AMD EPYC).", "a search of a boundary's structures on the learned potential PET-MAD (36 atoms): 44 s on 16 vCPUs (AMD EPYC).", "r²SCAN relaxation of a fault, with single points of it and of the perfect crystal, in VASP (36 atoms): 2,932 s on 32 vCPUs (AMD EPYC).", "a search of a guest's sites and forms on the learned potential PET-MAD (216 atoms): 98 s on 16 vCPUs (AMD EPYC).", "r²SCAN runs of the wide cell without a guest, in VASP, 2 runs (216 atoms): 856 to 3,442 s each on 32 vCPUs (AMD EPYC, Intel Xeon).", "r²SCAN relaxation and single point of a guest at one site, in VASP, 5 runs (216 atoms): 1,824 to 2,404 s each on 32 vCPUs (AMD EPYC, Intel Xeon).", "HSE06 single points on r²SCAN's structures, in VASP, 3 runs (216 atoms): 2,668 to 4,011 s each on 32 vCPUs (AMD EPYC).", "PBEsol search for the perfect crystal's volume, in VASP (2 atoms): 22 s on 16 vCPUs (Intel Xeon).", "PBEsol single points on r²SCAN's structures, in VASP, 3 runs (216 atoms): 194 to 311 s each on 32 vCPUs (AMD EPYC, Intel Xeon)."]}